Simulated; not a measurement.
{"formula": "Cu6TaVTe8", "space_group": "P-4m2", "property": "infrared spectrum", "method": {"name": "r²SCAN+rVV10, from the harmonic vibrations at Γ and the Born charges, with the response to a field in r²SCAN", "program": "dft", "known_error": "In our tests of r²SCAN on 200 measured infrared and Raman lines of 41 crystals, half of the frequencies were within 1.6% and nine in ten within 7%, soft ones worst, but no intensity was compared with a measurement."}, "notes": ["By symmetry, the optical modes are 5A1 + 3B1, seen in Raman spectra alone; 9B2 + 12E, seen in both Raman and infrared spectra; and 4A2, seen in neither.", "Only a few kinds of bond are examined in naming a mode's motion, so it may also stretch others.", "The lines are at their harmonic, transverse frequencies. Stability away from Γ wasn't calculated. Intensities are areas, averaged over directions and for a mole of the formula as it's written. A relative one has the largest as 100, and is null where symmetry forbids the line. Brackets give the direction of the field that is absorbed. Only the main shares of the kinetic energy are given.", "The values leave out spin–orbit coupling.", "The remaining notes are on the crystal's structure and ground state.", "r²SCAN+rVV10 puts Cu's and Ag's filled d levels too high, so such a compound's gap is typically 0.6 to 1.1 eV too narrow, and can close."], "values": {"infrared_active_lines": 21, "strongest_line_cm-1": 224, "its_intensity_km_per_mol": 65.1, "total_intensity_km_per_mol": 242, "highest_polar_longitudinal_frequency_cm-1": 300, "lines": [{"frequency_cm-1": 38, "symmetry": "A2", "relative_intensity": null, "raman_active": false, "kinetic_energy": "Te 67%, Cu 33%"}, {"frequency_cm-1": 59, "symmetry": "B2 (∥ c)", "relative_intensity": 0, "raman_active": true, "kinetic_energy": "Te 60%, Cu 22%"}, {"frequency_cm-1": 59, "symmetry": "E (⊥ c)", "relative_intensity": 0, "raman_active": true, "kinetic_energy": "Te 64%, Cu 26%"}, {"frequency_cm-1": 64, "symmetry": "E (⊥ c)", "relative_intensity": 0, "raman_active": true, "kinetic_energy": "Te 63%, Cu 37%"}, {"frequency_cm-1": 64, "symmetry": "A2", "relative_intensity": null, "raman_active": false, "kinetic_energy": "Te 63%, Cu 37%"}, {"frequency_cm-1": 72, "symmetry": "E (⊥ c)", "relative_intensity": 0, "raman_active": true, "kinetic_energy": "Te 61%, Cu 28%"}, {"frequency_cm-1": 78, "symmetry": "B1", "relative_intensity": null, "raman_active": true, "kinetic_energy": "Te 69%, Cu 31%"}, {"frequency_cm-1": 96, "symmetry": "B2 (∥ c)", "relative_intensity": 34, "raman_active": true, "kinetic_energy": "Te 67%, Cu 17%"}, {"frequency_cm-1": 96, "symmetry": "E (⊥ c)", "relative_intensity": 75, "raman_active": true, "kinetic_energy": "Te 68%, Cu 18%"}, {"frequency_cm-1": 101, "symmetry": "B2 (∥ c)", "relative_intensity": 15, "raman_active": true, "kinetic_energy": "Te 68%, Cu 26%"}, {"frequency_cm-1": 108, "symmetry": "A1", "relative_intensity": null, "raman_active": true, "kinetic_energy": "Te 70%, Cu 30%"}, {"frequency_cm-1": 119, "symmetry": "E (⊥ c)", "relative_intensity": 23, "raman_active": true, "kinetic_energy": "Te 65%, Cu 23%"}, {"frequency_cm-1": 140, "symmetry": "A1", "relative_intensity": null, "raman_active": true, "kinetic_energy": "Te 95%"}, {"frequency_cm-1": 140, "symmetry": "B1", "relative_intensity": null, "raman_active": true, "kinetic_energy": "Te 98%"}, {"frequency_cm-1": 140, "symmetry": "B2 (∥ c)", "relative_intensity": 3, "raman_active": true, "kinetic_energy": "Cu 80%, Ta 18%", "motion": "stretches Cu–Te"}, {"frequency_cm-1": 152, "symmetry": "E (⊥ c)", "relative_intensity": 0, "raman_active": true, "kinetic_energy": "Cu 66%, Te 21%", "motion": "stretches Cu–Te"}, {"frequency_cm-1": 152, "symmetry": "A1", "relative_intensity": null, "raman_active": true, "kinetic_energy": "Te 79%, Cu 21%"}, {"frequency_cm-1": 162, "symmetry": "B2 (∥ c)", "relative_intensity": 0, "raman_active": true, "kinetic_energy": "Cu 82%", "motion": "stretches Cu–Te"}, {"frequency_cm-1": 168, "symmetry": "E (⊥ c)", "relative_intensity": 0, "raman_active": true, "kinetic_energy": "Cu 68%, Te 26%", "motion": "stretches Cu–Te"}, {"frequency_cm-1": 173, "symmetry": "A1", "relative_intensity": null, "raman_active": true, "kinetic_energy": "Te 94%"}, {"frequency_cm-1": 173, "symmetry": "B2 (∥ c)", "relative_intensity": 2, "raman_active": true, "kinetic_energy": "Cu 66%, Te 33%", "motion": "stretches Cu–Te"}, {"frequency_cm-1": 174, "symmetry": "A2", "relative_intensity": null, "raman_active": false, "kinetic_energy": "Cu 65%, Te 35%", "motion": "stretches Cu–Te"}, {"frequency_cm-1": 175, "symmetry": "E (⊥ c)", "relative_intensity": 0, "raman_active": true, "kinetic_energy": "Cu 64%, Te 36%", "motion": "stretches Cu–Te"}, {"frequency_cm-1": 178, "symmetry": "B1", "relative_intensity": null, "raman_active": true, "kinetic_energy": "Cu 67%, Te 33%", "motion": "stretches Cu–Te"}, {"frequency_cm-1": 183, "symmetry": "E (⊥ c)", "relative_intensity": 0, "raman_active": true, "kinetic_energy": "Cu 67%, Te 31%", "motion": "stretches Cu–Te"}, {"frequency_cm-1": 186, "symmetry": "A2", "relative_intensity": null, "raman_active": false, "kinetic_energy": "Cu 64%, Te 36%", "motion": "stretches Cu–Te"}, {"frequency_cm-1": 186, "symmetry": "B2 (∥ c)", "relative_intensity": 0, "raman_active": true, "kinetic_energy": "Cu 65%, Te 35%", "motion": "stretches Cu–Te"}, {"frequency_cm-1": 186, "symmetry": "E (⊥ c)", "relative_intensity": 0, "raman_active": true, "kinetic_energy": "Cu 63%, Te 37%", "motion": "stretches Cu–Te"}, {"frequency_cm-1": 191, "symmetry": "A1", "relative_intensity": null, "raman_active": true, "kinetic_energy": "Te 62%, Cu 38%", "motion": "stretches Cu–Te"}, {"frequency_cm-1": 224, "symmetry": "E (⊥ c)", "relative_intensity": 100, "raman_active": true, "kinetic_energy": "Te 48%, Ta 39%"}, {"frequency_cm-1": 226, "symmetry": "B2 (∥ c)", "relative_intensity": 49, "raman_active": true, "kinetic_energy": "Te 47%, Ta 39%"}, {"frequency_cm-1": 297, "symmetry": "E (⊥ c)", "relative_intensity": 48, "raman_active": true, "kinetic_energy": "V 80%, Te 17%", "motion": "stretches V–Te"}, {"frequency_cm-1": 300, "symmetry": "B2 (∥ c)", "relative_intensity": 22, "raman_active": true, "kinetic_energy": "V 81%, Te 16%", "motion": "stretches V–Te"}]}, "structure": {"cell": {"a": 8.306, "c": 5.872}, "sites": [["Cu", "1a", 0, 0, 0], ["Cu", "1b", 0.5, 0.5, 0], ["Cu", "4i", 0.2504, 0.2504, 0.5], ["Ta", "1c", 0.5, 0.5, 0.5], ["V", "1d", 0, 0, 0.5], ["Te", "4j", 0.2516, 0, 0.2486], ["Te", "4k", 0.239, 0.5, 0.2387]], "relaxed_in": "r²SCAN+rVV10", "starting_structure": "a guess, made by putting other elements into another crystal's structure, and relaxing or resizing it with learned potentials"}, "ground_state": {"method": "r²SCAN+rVV10", "program": "dft", "energy_above_hull_meV_per_atom": 0, "magnetic_order": "none"}, "notes_on_the_results": {"notes": ["The Born charges, as means over directions and each element's atoms, are 0.20 for Cu, 1.31 for Ta, 0.49 for V and −0.37 for Te. A line's dipole needn't follow from the mean Born charges, since their principal values run from −1.70 to 0.42 for Te."]}, "run_times": {"this_property": ["r²SCAN+rVV10 finite-difference Γ-point phonons with their ground state (16 atoms, 54 k-points): 94 s on 16 vCPUs (AMD EPYC).", "r²SCAN DFPT permittivity and Born charges with their ground state (16 atoms, 54 k-points, further k-points of its own for the field's response): 79 s on 16 vCPUs (Intel Xeon).", "Together these used 46 vCPU-minutes."]}}